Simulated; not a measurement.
{"series": "The wires of TaN (rock salt) along [110]", "what_changes": "the diameter, and with it the cross-section's shape and any surplus element", "about": "These values are gathered from the members' own records, and the series may have further members that aren't given here. A pair of members is compared in the methods that have both. The methods disagree on it if two put it in opposite orders, each by more than any stated margin, and it's otherwise too close to tell if one is within that margin. Signs are counted likewise. A percentage is null where the mean size is within the margin. Agreement between methods doesn't show that they're right.", "quantities": [{"quantity": "the ballistic conductance per area along [110], in 1/(fΩ m²)", "methods_and_checks": ["Plane-wave DFT in VASP, for perfect, free-standing cuts through the crystal, relaxed in r²SCAN in their shortest repeat, and scaled to each other method's lattice. Sizes are nominal. The ballistic conductance counts the open channels at 300 K, and isn't a resistivity. It hasn't been checked against measurements."], "members": [{"member": "0.42 nm, of Ta2N2", "note": "Ideal rock-salt TaN, our reference, is unstable: the interior of its thicker (100) and (110) films relaxed away from it. Such a distortion may be part of this wire's differences from the bulk. It has moments in r²SCAN, unlike the bulk in these runs. r²SCAN tends to overestimate a metal's moments, so they may be too large or spurious. In r²SCAN two starts ended in different states of the spins, and this is the lowest that we found. In PBEsol and RPBE two starts ended in different states of the spins. ", "r²SCAN": 1.13, "PBEsol": 1.19, "RPBE": 1.18}, {"member": "0.59 nm, of Ta4N4", "note": "Ideal rock-salt TaN, our reference, is unstable: the interior of its thicker (100) and (110) films relaxed away from it. Such a distortion may be part of this wire's differences from the bulk. It has moments in r²SCAN, unlike the bulk in these runs. r²SCAN tends to overestimate a metal's moments, so they may be too large or spurious.", "r²SCAN": 0.566, "PBEsol": 0.578, "RPBE": 0.557}, {"member": "0.78 nm, of Ta7N7", "note": "Ideal rock-salt TaN, our reference, is unstable: the interior of its thicker (100) and (110) films relaxed away from it. Such a distortion may be part of this wire's differences from the bulk. It has moments in r²SCAN, unlike the bulk in these runs. r²SCAN tends to overestimate a metal's moments, so they may be too large or spurious.", "r²SCAN": 0.388, "PBEsol": 0.492, "RPBE": 0.476}, {"member": "1.02 nm, of Ta12N12", "note": "Ideal rock-salt TaN, our reference, is unstable: the interior of its thicker (100) and (110) films relaxed away from it. Such a distortion may be part of this wire's differences from the bulk. It has moments in r²SCAN, unlike the bulk in these runs. r²SCAN tends to overestimate a metal's moments, so they may be too large or spurious. In r²SCAN two starts ended in different states of the spins. ", "r²SCAN": 0.441, "PBEsol": 0.448, "RPBE": 0.433}], "agreement": {"margin": 0.05, "all methods": {"on_each_member's_sign": {"agree": 4, "disagree": 0}, "on_each_pair's_order": {"agree": 5, "disagree": 0, "too_close_to_tell": 1}}, "PBEsol against r²SCAN": {"on_each_member's_sign": {"agree": 4, "disagree": 0}, "on_each_pair's_order": {"agree": 5, "disagree": 0, "too_close_to_tell": 1}, "mean_difference": 0.0458, "mean_absolute_difference_as_percent_of_the_mean_size": 7.2, "mean_absolute_difference_in_changes_between_members_as_percent_of_their_mean_size": 14.4}, "RPBE against r²SCAN": {"on_each_member's_sign": {"agree": 4, "disagree": 0}, "on_each_pair's_order": {"agree": 5, "disagree": 0, "too_close_to_tell": 1}, "mean_difference": 0.0303, "mean_absolute_difference_as_percent_of_the_mean_size": 6.1, "mean_absolute_difference_in_changes_between_members_as_percent_of_their_mean_size": 14.8}}}, {"quantity": "the excess energy over the bulk and any surplus element, for the nominal surface, in J/m²", "methods_and_checks": ["Plane-wave DFT in VASP, for perfect, free-standing cuts through the crystal, relaxed in r²SCAN in their shortest repeat, and scaled to each other method's lattice. Sizes are nominal. The ballistic conductance counts the open channels at 300 K, and isn't a resistivity. It hasn't been checked against measurements."], "members": [{"member": "0.42 nm, of Ta2N2", "note": "Ideal rock-salt TaN, our reference, is unstable: the interior of its thicker (100) and (110) films relaxed away from it. Such a distortion may be part of this wire's differences from the bulk. It has moments in r²SCAN, unlike the bulk in these runs. r²SCAN tends to overestimate a metal's moments, so they may be too large or spurious. In r²SCAN two starts ended in different states of the spins, and this is the lowest that we found. In PBEsol and RPBE two starts ended in different states of the spins. ", "r²SCAN": 2.57, "PBEsol": 2.9, "RPBE": 2.12}, {"member": "0.59 nm, of Ta4N4", "note": "Ideal rock-salt TaN, our reference, is unstable: the interior of its thicker (100) and (110) films relaxed away from it. Such a distortion may be part of this wire's differences from the bulk. It has moments in r²SCAN, unlike the bulk in these runs. r²SCAN tends to overestimate a metal's moments, so they may be too large or spurious.", "r²SCAN": 1.97, "PBEsol": 2.29, "RPBE": 1.58}, {"member": "0.78 nm, of Ta7N7", "note": "Ideal rock-salt TaN, our reference, is unstable: the interior of its thicker (100) and (110) films relaxed away from it. Such a distortion may be part of this wire's differences from the bulk. It has moments in r²SCAN, unlike the bulk in these runs. r²SCAN tends to overestimate a metal's moments, so they may be too large or spurious.", "r²SCAN": 1.97, "PBEsol": 2.31, "RPBE": 1.6}, {"member": "1.02 nm, of Ta12N12", "note": "Ideal rock-salt TaN, our reference, is unstable: the interior of its thicker (100) and (110) films relaxed away from it. Such a distortion may be part of this wire's differences from the bulk. It has moments in r²SCAN, unlike the bulk in these runs. r²SCAN tends to overestimate a metal's moments, so they may be too large or spurious. In r²SCAN two starts ended in different states of the spins. ", "r²SCAN": 1.57, "PBEsol": 2.04, "RPBE": 1.29}], "agreement": {"margin": 0.03, "all methods": {"on_each_member's_sign": {"agree": 4, "disagree": 0}, "on_each_pair's_order": {"agree": 5, "disagree": 0, "too_close_to_tell": 1}}, "PBEsol against r²SCAN": {"on_each_member's_sign": {"agree": 4, "disagree": 0}, "on_each_pair's_order": {"agree": 5, "disagree": 0, "too_close_to_tell": 1}, "mean_difference": 0.365, "mean_absolute_difference_as_percent_of_the_mean_size": 18.1, "mean_absolute_difference_in_changes_between_members_as_percent_of_their_mean_size": 15.3}, "RPBE against r²SCAN": {"on_each_member's_sign": {"agree": 4, "disagree": 0}, "on_each_pair's_order": {"agree": 5, "disagree": 0, "too_close_to_tell": 1}, "mean_difference": -0.372, "mean_absolute_difference_as_percent_of_the_mean_size": 18.4, "mean_absolute_difference_in_changes_between_members_as_percent_of_their_mean_size": 17.7}}}]}